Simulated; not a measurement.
{"subject": "a clean grain boundary", "material": "HfN (rock salt)", "boundary": "Σ59 (553)[1-10] symmetric tilt boundary", "method": "Plane-wave PAW DFT in our DFT code, at 0 K, without vibrations or spin–orbit coupling. The cell is a periodic bicrystal of 88 atoms, with two equivalent boundaries about 13 Å apart. r²SCAN relaxed its atoms (to 0.01 eV/Å, from a shaken start in place of the program's test for saddles) and its third vector, with the other two held at r²SCAN's bulk lattice. The boundary's energy is the bicrystal's excess over the perfect crystal, on the same k-points in the plane. The work of separation is the energy to part one boundary into two faces in 2 times its repeat, so it has no plastic work and no larger reconstruction. The faces are as the cut leaves them, and may keep part of the boundary. They may also be rough, or rebuild within that repeat as they relax. r²SCAN relaxed the faces on a coarser mesh, and their energy is on one as fine as the bicrystal's. Wherever its k-points in the plane aren't the bicrystal's, the work counts from a further single point of the bicrystal on them. The values in PBEsol and RPBE are single points on r²SCAN's structures, scaled evenly to each method's own bulk volume. The bicrystal's mesh has 88 k-points, a Gaussian smearing of 0.15 eV is extrapolated to none, and the smooth cutoff's middle is 510 eV in r²SCAN, 480 eV in PBEsol and 480 eV in RPBE. The search for lower electronic states was on for these energies.", "search": "Potentials only proposed the structures. 4,330 trials, many with annealing, varied the grains' slide and the boundary's number of atoms, in repeats of up to 2 coincidence cells, at the crystal's own composition. Most ran on the learned potential NEP89, and the learned potential PET-MAD ranked the best. The first two searches, which were independent, did not end on the same energy. r²SCAN relaxed 4 candidates, and this is the lowest that ended soundly, or the simplest within 0.003 J/m² plus 0.7% of it. The cut is the weaker in r²SCAN of the two weakest that the potential found in 799 trials, in the boundary's own repeat and a larger one. It tried flat and wavy cuts, and others from annealing which side each atom goes to, on a fitted count of broken bonds.", "lab_check": "Our energies of conducting compounds' boundaries have no lab check, as we found no usable measurement.", "our_tests": "These are of samples from all our crystals. Of 62 boundaries searched again, about three times as long and from other seeds, 4 fell by 3 to 5% in energy and no other by over 1%. In 30, grains 1.7 times as thick changed the energy by 1.3% on average (at most 6.5%), and the excess volume by 0.03 Å (10% of its mean). Relaxing 13 again, with no symmetry and the program's own tolerances and test for saddles, left 12 within 0.5%, while one grain of the other transformed. On six, VASP's r²SCAN was within 3% of our DFT code's in the work of separation, and in the energy within 4%, or 0.003 J/m² for a twin of 0.02.", "doubts": ["Its work of separation is an upper bound, as a larger repeat or a further search may find a weaker cut.", "Some of these results are doubtful; see the notes after them."], "geometry": {"relation": "The upper grain is the lower one turned by 180° about the boundary's normal.", "disorientation_deg": 46.0, "lower_grain's_directions": {"x": "[1-10]", "y": "[3 3 -10]"}, "r²SCAN_lattice_constants_A": [4.525, 4.525, 4.525], "in_series": ["symmetric tilt about [1-10], at 134.0° (the tilt angle, which is 0° on (001))"]}, "boundary_energy_J_m2": {"r²SCAN": 1.737, "PBEsol": 2.25, "RPBE": 1.665}, "work_of_separation_J_m2": {"r²SCAN": 3.41, "PBEsol": 3.52, "RPBE": 2.5}, "agreement": "The methods agree on the sign of the boundary's energy, and span 34% of r²SCAN's value. The methods agree on the sign of the work of separation, and span 30% of r²SCAN's value.", "r²SCAN_plain_faces": {"about": "r²SCAN relaxed the perfect crystal's slab, 14 Å thick or more and in its smallest repeat, at the flat cut on this plane that the potential found weakest. Where the grains' planes differ, it's the mean of their two slabs. The work to those faces is the work of that cleaving less the boundary's energy.", "work_of_cleaving_the_perfect_crystal_J_m2": 4.88, "work_of_separation_to_those_faces_J_m2": 3.15}, "r²SCAN_form": {"about": "A bond joins unlike atoms within 2.83 Å, so any between like atoms go uncounted. An atom is disturbed if its nearest shells, of twelve or more atoms, lie, as a root mean square, over a tenth of the shortest bond from their places in either grain. A hole's radius is the distance from its middle to the nearest nucleus. Counts are for one boundary.", "excess_volume_A3_per_A2": 0.51, "repeat_in_coincidence_cells": 1, "repeat's_area_A2": 39.3, "the_boundary's_plane_is": "no mirror or glide plane", "disturbed_atoms_per_nm2": 63.6, "net_bonds_missing_per_nm2": 12.7, "bonds_cut_in_separation_per_nm2": 30.5, "shortest_distances_A": {"bicrystal": {"Hf–Hf": 2.93, "Hf–N": 2.11, "N–N": 2.69}, "bulk": {"Hf–Hf": 3.2, "Hf–N": 2.26, "N–N": 3.2}}, "roomiest_hole's_radius_A": {"bicrystal": 2.22, "bulk": 1.96}}, "r²SCAN_sites": {"about": "The 12 most disturbed of the boundary's unlike sites, and then the bulk's.", "columns": ["element", "height_over_the_boundary_A", "in_each_repeat", "bonds", "shortest_bond_A", "mean_bond_A", "voronoi_volume_A3", "bader_charge_e"], "rows": [["N", -0.85, 1, 6, 2.17, 2.28, 11.5, -1.86], ["Hf", -0.68, 1, 6, 2.21, 2.28, 12.0, 1.7], ["Hf", 1.04, 1, 5, 2.27, 2.34, 14.6, 1.4], ["N", -0.54, 1, 5, 2.13, 2.24, 12.5, -1.85], ["N", 1.12, 1, 5, 2.16, 2.25, 12.4, -1.84], ["N", 0.01, 1, 5, 2.11, 2.27, 13.1, -1.8], ["N", 0.73, 1, 6, 2.14, 2.29, 11.4, -1.88], ["Hf", -0.56, 1, 7, 2.31, 2.41, 12.7, 2.01], ["Hf", 2.1, 1, 5, 2.2, 2.31, 13.8, 1.92], ["N", 2.35, 1, 6, 2.24, 2.27, 11.7, -1.99], ["Hf", -1.5, 1, 6, 2.26, 2.34, 12.8, 2.08], ["Hf", 3.47, 1, 4, 2.21, 2.22, 14.2, 1.2], ["Hf", "bulk", null, 6, 2.26, 2.26, 11.6, 2.02], ["N", "bulk", null, 6, 2.26, 2.26, 11.6, -2.02]]}, "r²SCAN_other_forms": [{"repeat_in_coincidence_cells": 1, "boundary_energy_J_m2": 1.779, "excess_volume_A3_per_A2": 0.52}, {"repeat_in_coincidence_cells": 1, "boundary_energy_J_m2": 1.874, "excess_volume_A3_per_A2": 0.65}], "r²SCAN_structure": {"about": "The relaxed bicrystal, in Cartesian Å. One boundary lies at z = 13.47, and the other at about 0.", "cell": [[3.2, 0.0, 0.0], [1.6, 12.289, 0.0], [0.0, 0.0, 26.936]], "atoms": ["N 3.20 9.41 0.01", "N 3.20 4.81 0.73", "Hf 3.20 11.69 1.04", "N 1.60 7.40 1.12", "Hf 3.20 2.46 1.32", "Hf 1.60 5.43 2.01", "Hf 3.20 8.54 2.10", "N 3.20 0.48 2.35", "N 1.60 3.21 2.94", "Hf 1.60 10.83 3.47", "N 3.20 5.94 3.47", "Hf 1.60 1.13 3.79", "N 1.60 8.67 3.94", "Hf 3.20 3.83 4.38", "Hf 1.60 6.69 4.84", "N 3.20 11.50 4.86", "N 3.20 1.81 5.31", "Hf 3.20 9.34 5.47", "N 1.60 4.55 5.77", "Hf 1.60 12.04 6.28", "N 3.20 7.20 6.33", "Hf 1.60 2.50 6.82", "N 1.60 9.96 7.02", "Hf 3.20 5.09 7.28", "Hf 1.60 7.87 7.74", "N 1.60 0.41 7.75", "N 3.20 3.06 8.33", "Hf 3.20 10.57 8.59", "N 1.60 5.79 8.74", "N 3.20 8.38 9.15", "Hf 3.20 0.97 9.27", "Hf 1.60 3.74 9.73", "N 1.60 11.28 10.11", "Hf 3.20 6.42 10.20", "Hf 1.60 9.08 10.53", "N 1.60 1.75 10.64", "N 3.20 4.41 11.25", "N 1.60 7.05 11.54", "Hf 3.20 11.31 11.96", "Hf 3.20 2.30 12.23", "N 1.60 9.77 12.61", "Hf 3.20 8.08 12.79", "Hf 1.60 5.19 12.91", "N 3.20 0.29 12.93", "N 1.60 2.88 13.48", "N 1.60 7.48 14.20", "Hf 1.60 0.60 14.50", "N 3.20 4.89 14.59", "Hf 1.60 9.82 14.79", "Hf 3.20 6.86 15.48", "Hf 1.60 3.74 15.57", "N 1.60 11.81 15.82", "N 3.20 9.08 16.41", "Hf 3.20 1.46 16.94", "N 1.60 6.35 16.94", "Hf 3.20 11.16 17.26", "N 3.20 3.62 17.41", "Hf 1.60 8.46 17.85", "Hf 3.20 5.60 18.31", "N 1.60 0.79 18.33", "N 1.60 10.48 18.78", "Hf 1.60 2.95 18.94", "N 3.20 7.74 19.24", "Hf 3.20 0.25 19.75", "N 1.60 5.09 19.80", "Hf 3.20 9.79 20.29", "N 3.20 2.33 20.49", "Hf 1.60 7.20 20.74", "Hf 3.20 4.42 21.21", "N 3.20 11.88 21.22", "N 1.60 9.23 21.79", "Hf 1.60 1.72 22.06", "N 3.20 6.50 22.21", "N 1.60 3.91 22.62", "Hf 1.60 11.32 22.74", "Hf 3.20 8.55 23.20", "N 3.20 1.01 23.58", "Hf 1.60 5.87 23.67", "Hf 3.20 3.21 24.00", "N 3.20 10.54 24.11", "N 1.60 7.88 24.72", "N 3.20 5.24 25.01", "Hf 1.60 0.98 25.43", "Hf 1.60 9.99 25.70", "N 3.20 2.52 26.08", "Hf 1.60 4.21 26.26", "Hf 3.20 7.10 26.38", "N 1.60 12.00 26.40"]}, "notes_on_the_results": {"doubts": ["Few or none of the search's random starts led straight to this form, so a lower one may well exist.", "The grains are distorted even in their middles (an atom's neighbours lie up to 0.16 Å from their places), so the two boundaries interact. ", "Its other forms may differ from it only in their grains' thickness.", "In r²SCAN, PBEsol and RPBE the cleaved cell is spin-polarised."]}, "run_times": ["search for the boundary's low forms, on the learned potential NEP89 (in LAMMPS) and the learned potential PET-MAD, 6 runs: 877 to 1,287 s each on 16 vCPUs (AMD EPYC).", "r²SCAN relaxation of the bulk, in our DFT code (2 atoms): 20 s on 16 vCPUs (AMD EPYC).", "r²SCAN relaxation of one form of the boundary, with single points of it and of the perfect crystal, in our DFT code, 4 runs (84 to 88 atoms): 693 to 1,008 s each on 16 vCPUs (AMD EPYC, Intel Xeon).", "r²SCAN single points of the bicrystal and the perfect crystal, in our DFT code, 3 runs (84 to 88 atoms): 2,155 to 3,152 s each on 16 vCPUs (AMD EPYC, Intel Xeon).", "search for the weakest cut, on the learned potential PET-MAD, 2 runs (88 to 176 atoms): 112 to 198 s each on 16 vCPUs (AMD EPYC, Intel Xeon).", "r²SCAN relaxation and single point of the cleaved cell, in our DFT code, 4 runs (88 to 176 atoms): 107 to 981 s each on one H100.", "search for the weakest cut, by annealing on broken bonds and then on the learned potential PET-MAD, 2 runs (88 to 176 atoms): 287 to 654 s each on 16 vCPUs (AMD EPYC).", "r²SCAN single point of the bicrystal, on the k-points of its wider cleaved cell, in our DFT code (88 atoms): 57 s on one H100.", "PBEsol relaxation of the bulk, in our DFT code (2 atoms): 17 s on 16 vCPUs (AMD EPYC).", "PBEsol single points of the bicrystal and the perfect crystal, in our DFT code (88 atoms): 767 s on 16 vCPUs (AMD EPYC).", "PBEsol single point of the cleaved cell, in our DFT code (176 atoms): 137 s on one H100.", "PBEsol single point of the bicrystal, on the k-points of its wider cleaved cell, in our DFT code (88 atoms): 26 s on one H100.", "RPBE relaxation of the bulk, in our DFT code (2 atoms): 18 s on 16 vCPUs (AMD EPYC).", "RPBE single points of the bicrystal and the perfect crystal, in our DFT code (88 atoms): 896 s on 16 vCPUs (AMD EPYC).", "RPBE single point of the cleaved cell, in our DFT code (176 atoms): 286 s on one H100.", "RPBE single point of the bicrystal, on the k-points of its wider cleaved cell, in our DFT code (88 atoms): 36 s on one H100.", "search for the perfect crystal's weakest flat cut, on the learned potential PET-MAD (48 atoms): 32 s on 8 vCPUs (Intel Xeon).", "r²SCAN relaxation and single point of the cleaved cell, in our DFT code (48 atoms): 5,802 s on 16 vCPUs (Intel Xeon)."]}